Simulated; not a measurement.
{"property": "local vibrational modes of a defect", "host": "4H-SiC", "formula": "SiC", "defect": "F on a site of C paired with Si on a site of C", "symbol": "F_C–Si_C", "charge": "-1", "space_group_of_the_host": "P6_3mc", "series": ["Local modes of F on a site of C paired with another defect, in 4H-SiC", "Local modes of F_C–Si_C in 4H-SiC, by charge", "Local modes of F_C–Si_C(-1) across hosts"], "method": "Every value is calculated by DFT, and not measured, in the plane-wave PAW program VASP 6.6.1, and is in the meta-GGA r²SCAN unless it's under another method's name. The cell has 96 sites, on the lattice of r²SCAN in our DFT code, with one mean-value k-point, a cutoff of 500 eV and the PAW files C_GW_new, F_GW_new and Si. Its charge has a uniform background, and its forces no correction for that. Each run began with a rough one in PBEsol, from neutral atoms, whose mismatch in charge can set off a BRMIX warning there. The form and spin that it starts from were the lowest at this charge in HSE06, in a search of many sites, shapes and spins in our DFT code, on an earlier build, in which this charge is stable for some Fermi levels. That leaves out states whose carrier spreads into the host's bands. Such a search misses a lower form in about 4% of cases. r²SCAN relaxed that start, and moved the light atom (F#1) by ±0.02 Å along three axes. The other force constants began as the perfect supercell's in r²SCAN, with guessed springs for new bonds. Those that a local mode needs were then calculated, by further moves along it, until at least 95% of it lay along calculated moves. That analysis is by our own code. To compare methods, the screened hybrid HSE06 and the GGAs PBEsol and RPBE were each set to relax the defect in that cell, and to move one light atom there along its stiffest axis. All keep that one lattice. Each method's own would change its values. There is no dispersion term, spin–orbit coupling, temperature or zero-point expansion of the lattice.", "lab_check": "For modes of heavier atoms, r²SCAN passed a check against 45 measured lines in semiconductors, with none in an oxide. It found no mode for one. Its harmonic values of the rest were 2.0% off on average and 9% at worst, and its changes between defects in one host were 8% off, with the right sign in 269 of the 270 that were over 3%. HSE06 was about 2% off, and PBEsol and RPBE 3 to 4% too low. Over both H and heavier atoms, 45 isotope shifts were 4.6% off. Most of the measured lines were read in abstracts, reviews and tables, and no mode in a gap of the host's bands was among them.", "known_error": "In 95 defects in oxides, nitrides and other crystals with wide gaps, a cell of about twice this size changed local modes by 0.5% on average and 2.6% at most, but for one that relaxed otherwise. A 2×2×2 k-mesh changed those of about 120 defects by 0.2% on average and 3% at most. Harder PAW files at 950 eV changed 115 defects' modes by 0.5% on average and 7% at most. Moving every atom changed three defects' by at most 0.2%. A mode near a band's edge can count as local in one cell and not in another, and one can be missed if it's weakly localised, above all in a gap, or if it lies mostly on a displaced neighbour. Under 1,000 cm⁻¹ HSE06's values, which come from its forces, are now and then rough. ", "definitions": "A local mode here lies outside the perfect crystal's phonon bands (over 1% above their top, or in a gap and 2.5% clear of them), and has at least 30% of its kinetic energy on the light atoms and their neighbours. The defect's other atoms may have modes of their own, which are given apart, and only where they were calculated and lie over 2% above the bands. The point group is that of the atoms within about 3 Å of the defect, to 0.05 Å. Modes that it makes degenerate are given as one, at their mean, since the cell's shape and its k-points can split them, and can lower the point group too. Wavenumbers are harmonic unless they're called anharmonic, and are for each element's commonest isotope. Whether a mode shows in infrared absorption or Raman scattering isn't calculated. A light atom's force constants and own wavenumbers are with every other atom held, along its three principal axes, and aren't lines of a spectrum. Its quartiles are those of the wavenumbers among which its kinetic energy along that axis is shared once all atoms move. Inside the host's bands these are rough, since they rest mostly on the perfect crystal's force constants, and are no sharp lines. A small v is a vacancy.", "notes": ["In the search this charge was stable over less than 0.15 eV of Fermi levels in HSE06 and not stable in r²SCAN, so it may not occur in equilibrium.", "In the search r²SCAN preferred a somewhat different structure, so in r²SCAN this one may be metastable."], "structure_in_r²SCAN": {"shape": "One F lies 0.86 Å from a 4-fold site of C, with 1 Si at 1.60 Å. One Si lies on a 4-fold site of C, with 4 Si at 2.17 to 2.21 Å. Those two atoms are 3.07 Å apart. Of the host's other atoms, these have drawn together: Si–Si from 3.08 to 2.38 Å.", "point_group": "C1", "atoms_Å": {"F#1": "0.000 0.000 0.000", "Si#2": "0.148 -0.192 -1.577", "Si#3": "-1.196 -2.694 0.844"}, "largest_force_left_eV/Å": 0.008}, "electrons_in_r²SCAN": {"net_spin_μB": 0, "least_gap_within_one_spin_at_the_k_point_eV": 0.72, "energies_of_other_net_spins_above_it_unrelaxed_eV": {"2 μB": 0.67}}, "top_of_the_host's_phonon_bands_in_r²SCAN": "956 cm⁻¹, from the force constants of a perfect cell of 160 sites. Those lack the long-range field of the longest longitudinal optical waves, which may lie higher, or in a gap. Without that field a gap among the optical bands can also close, and a mode in it then isn't listed.", "local_modes": "In r²SCAN none was found about F#1, whose motion is shared among the host's own modes, or only weakly localised.", "light_atoms_in_r²SCAN": [{"atom": "F#1", "neighbours_Å": {"Si#2": 1.596}, "principal_axes": [{"axis": "-0.04 0.03 1.00", "force_constant_eV/Å²": 35.2, "own_wavenumber_cm⁻¹": 710, "quartiles_cm⁻¹": [390, 830, 860]}, {"axis": "-0.12 0.99 -0.04", "force_constant_eV/Å²": 4.15, "own_wavenumber_cm⁻¹": 244, "quartiles_cm⁻¹": [170, 170, 250]}, {"axis": "0.99 0.12 0.04", "force_constant_eV/Å²": 2.08, "own_wavenumber_cm⁻¹": 173, "quartiles_cm⁻¹": [110, 110, 110]}]}], "own_wavenumber_of_F#1_along_its_stiffest_axis": {"by_method_cm⁻¹": {"r²SCAN": 710, "HSE06": 716, "PBEsol": 627, "RPBE": 651}, "methods'_range_as_%_of_their_mean": 13.2}, "bonds_by_method_Å": {"F#1–Si#2": {"r²SCAN": 1.596, "HSE06": 1.593, "PBEsol": 1.63, "RPBE": 1.627}}, "host_crystal": {"primitive_cell_Å": ["3.0779 0.0000 0.0000", "-1.5390 2.6655 0.0000", "0.0000 0.0000 10.0772"], "supercell_matrices": {"96 sites": [[4, 2, 0], [-2, 2, 0], [1, 2, 1]]}}, "run_times": ["r²SCAN relaxation, force constants and local modes, in VASP, in the small cell (96 atoms): 740 s on 16 vCPUs (AMD EPYC).", "HSE06 relaxation and displacements, in VASP, in the small cell (96 atoms): 982 s on 32 vCPUs (AMD EPYC).", "PBEsol relaxation and displacements, in VASP, in the small cell (96 atoms): 446 s on 16 vCPUs (Intel Xeon).", "RPBE relaxation and displacements, in VASP, in the small cell (96 atoms): 289 s on 16 vCPUs (AMD EPYC).", "r²SCAN single point at another spin, in VASP, in the small cell (96 atoms): 111 s on 16 vCPUs (AMD EPYC)."]}